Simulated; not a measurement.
{"formula": "Ag2PoSe3", "space_group": "C2/c", "property": "electric field gradients and quadrupole couplings", "method": {"name": "r²SCAN+rVV10", "program": "dft", "known_error": "In our tests on 74 crystals, 83 quadrupole couplings of various elements lay typically 10% from the measured ones, and within 25% four times in five, though small ones can be far off."}, "notes": ["The gradients are for atoms at rest. Vzz is the tensor's principal value of largest size. A site's number counts its element's sites in the structure's order.", "Spin–orbit coupling is left out, which can move the gradients at and beside Po. In our tests it moved some heavy elements' by next to nothing, and Bi's in Bi₂Se₃ by over half.", "We haven't compared a gradient at Po with measurement, so the known error doesn't cover it.", "The remaining notes are on the crystal's structure and ground state.", "Nearly all the compounds of Po from which the hull is built are copies of like elements' compounds, so a missing competing phase is likelier than usual.", "r²SCAN+rVV10 puts Cu's and Ag's filled d levels too high, so such a compound's gap is typically 0.6 to 1.1 eV too narrow, and can close."], "caution": "Some of these results are doubtful; see the notes after them.", "values": {"sites": {"Ag1": {"Vzz_1e21_V_per_m2": 1.9, "asymmetry": 0.99}, "Ag2": {"Vzz_1e21_V_per_m2": 4.48, "asymmetry": 0.16, "Vzz_axis": "towards a neighbouring Se"}, "Po": {"Vzz_1e21_V_per_m2": 10.5, "asymmetry": 0.84}, "Se1": {"Vzz_1e21_V_per_m2": 21.7, "asymmetry": 0.08}, "Se2": {"Vzz_1e21_V_per_m2": -17.8, "asymmetry": 0.58}}}, "structure": {"cell": {"a": 6.948, "b": 12.079, "c": 7.045, "beta": 109.69}, "sites": [["Ag", "4e", 0, 0.2457, 0.25], ["Ag", "4e", 0, 0.5883, 0.25], ["Po", "4e", 0, 0.9224, 0.25], ["Se", "4c", 0.25, 0.25, 0], ["Se", "8f", 0.239, 0.4151, 0.4908]], "relaxed_in": "r²SCAN+rVV10", "starting_structure": "a guess, made by putting other elements into another crystal's structure, with its cell estimated from like compounds, by learned potentials and a fit to DFT's volumes"}, "ground_state": {"method": "r²SCAN+rVV10", "program": "dft", "energy_above_hull_meV_per_atom": 0, "magnetic_order": "none"}, "notes_on_the_results": {"notes": ["By Löwdin's projections, Ag1's d orbitals hold 9.86 electrons, and dxy + dx²−y² − (dxz + dyz)/2 − dz² is +0.01, with z along the axis of Vzz; Ag2's d orbitals hold 9.87 electrons, and dxy + dx²−y² − (dxz + dyz)/2 − dz² is +0.01, with z along the axis of Vzz. These counts move charge from anions to cations, so they compare only between sites with like neighbours, and to about 0.03 electron. A positive imbalance makes Vzz more positive, but uneven p orbitals, which aren't counted, often outweigh it.", "At Po, Se1 and Se2, a coarser mesh of k-points may change the gradient by up to a quarter, or by 0.04 × 10²¹ V/m² where it is small.", "Where the asymmetry is near 1, Vzz's sign and axis say little.", "The remaining notes are on the crystal's structure and ground state.", "The crystal's relaxation began in space group Cc with 12 atoms in the primitive cell, and ended within 0.03 Å of the higher symmetry of space group C2/c.", "Spin–orbit coupling takes the ground state's density of states at the Fermi level from 0.14 to 0.18 per eV per atom."]}, "run_times": {"this_property": ["r²SCAN+rVV10 single point with electric field gradients, 2 runs (12 atoms): 42 s (288 k-points) and 2.2 min (9×9×9 k-mesh) on 16 vCPUs (Intel Xeon).", "r²SCAN+rVV10 single point (12 atoms, 288 k-points): 80 s on 16 vCPUs (Intel Xeon).", "Together these used 68 vCPU-minutes."]}}